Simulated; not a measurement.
{"material": "Fm-3m YH₂(110) on Pnma CaTiO₃(100)", "family": "metals on semiconductors and insulators", "design": {"substrate": "CaTiO3", "film": "YH2", "fit": 1}, "method": "One abrupt interface between two stoichiometric slabs in vacuum, at 0 K, with the film strained to the substrate. Indices are on the axes of each space group's standard setting. Each crystal was relaxed beforehand in r²SCAN+rVV10 in VASP. The learned potential PET-MAD ranked its faces and endings, and with D3 chose the arrangement, and but for magnetic metals and some other magnets set the film's thinning and inner displacements and each slab's far face, which DFT holds as they are. r²SCAN+rVV10 in our DFT code (PAW, 480 eV, dipole correction) relaxed up to 6 Å on each side of the interface, and the same atoms of each slab alone, for up to three pairs of endings. The values are those of the pair with the highest work of separation less the cost of its two cuts, which is the potential's less what the bare slabs gain in DFT. Band edges are those of the unstrained bulk crystals in HSE06, plus any spin–orbit shift from r²SCAN in VASP, lined up by the atoms' potentials in each slab's middle, and followed to the interface along any field there.", "check_against_measurements": {"summary": "The barriers were compared with published measurements on 249 pairs, whatever face was measured and with a pair's two barriers related by its measured gap, and were 0.45 eV off for electrons and 0.53 for holes (root mean square), with the largest misses on wide gaps. Their differences between two substrates under one metal beat predicting none, though for electrons only narrowly without the gaps of over 5 eV, but those between two metals on one substrate didn't: they were 0.44 eV off against 0.38, though 70% of those measured at 0.2 eV or more had the right sign. The works were compared with those of 62 pairs, mostly from liquid drops on ceramics or glass and then raised by 28% (the median by which the solid metals' calculated surface energies exceed their liquids' measured surface tensions), and were 0.76 J/m² too high on average, most of all on nitrides, SiC and diamond, and their differences were worse than predicting none (1.04 against 0.54 J/m²). The dipole is unchecked. Where two metals' barriers were calculated to differ by 0.65 eV or more, the measured difference was typically a third of that, so a ranking of metals is the calculation's, and may not hold in real contacts. The 25 electron barriers that were calculated at 0.6 eV or less, with 1.5 eV or more for holes, were 0.5 eV too low on average. About a fifth of the library was added after this comparison: most of its magnets, ordered alloys and semimetals, every crystal of over 24 atoms, and those with Pr, Nd or a noble gas. Eleven electron barriers with those metals, seven of them Cr's, were then 0.77 eV off, or 0.43 without Cr on BN, which was 2.2 eV too low. Three more were stopped unfinished.", "properties": {"electron barrier": {"bar": "missed, with an error in a change of substrate of 0.63 eV, against a bar of 0.40 and 1.31 for predicting no change", "least_change_taken_as_resolved": "0.65 eV"}, "hole barrier": {"bar": "missed, with an error in a change of substrate of 0.80 eV, against a bar of 0.40 and 1.71 for predicting no change", "least_change_taken_as_resolved": "0.8 eV"}}, "failed": {"a barrier's change between two metals on one substrate": "an error of 0.44 eV, against a bar of 0.40 and 0.38 for predicting no change", "work of separation": "an error in a change of 1.04 J/m², against a bar of 0.45 and 0.54 for predicting no change"}}, "known_limit": "Against measurements of liquid metals on crystals with a gap, this method's works of separation did worse than predicting no change. They are those of ideal, clean faces, and can be many times the measured ones, above all on diamond, SiC and nitrides.", "warnings": ["Nothing tests how far the two crystals would react in time, or whether this interface could be grown. Other faces, endings or oxygen contents can give very different values."], "caution": "Some of these results are doubtful; see the notes after them.", "substrate": {"formula": "CaTiO3", "space_group": "Pnma", "lattice_lengths_A": [5.444, 7.62, 5.363], "face": "(100)", "cells_in_the_ending": 1, "outer_planes_before_relaxing": "O₂, CaTi₂O at 1.1 Å, CaO at 1.3 Å, O₂ at 2.3 Å", "on_the_relaxed_bare_face": "each element's outermost atom lies at a depth of 0.0 Å for O, 0.8 Å for Ca and 1.0 Å for Ti", "hse06_gap_eV": 3.93, "r2scan_rvv10_gap_without_spin_orbit_coupling_eV": 2.82, "spin_orbit_coupling_included": false, "bare_ionisation_energy_eV": 7.64, "bare_electron_affinity_eV": 3.71}, "film": {"formula": "YH2", "space_group": "Fm-3m", "lattice_lengths_A": [5.192, 5.192, 5.192], "face": "(110)", "cells_in_the_ending": 1, "outer_planes_before_relaxing": "YH₂, YH₂ at 1.8 Å", "on_the_relaxed_bare_face": "each element's outermost atom lies at a depth of 0.0 Å for H and 0.3 Å for Y", "note": "The lattice lengths are the unstrained crystal's, and the bare levels the strained film's.", "bare_work_function_eV": 1.85}, "fit": "2 cells of YH₂(110) on 1 of CaTiO₃(100), with [001] along [001], in 40.9 Å² and 112 atoms; the film is strained by +3.8% and +3.3% in the plane and −1.3% along its normal", "values": {"electron_barrier_eV": 0.16, "hole_barrier_eV": 3.77, "work_of_separation_J_per_m2": 1.77, "shortest_distance_across_A": 2.14, "interface_dipole_eV": -2.02}, "standard_errors": {"electron_barrier_eV": 0.2, "hole_barrier_eV": 0.2, "interface_dipole_eV": 0.2}, "definitions": {"electron_barrier_eV": "The substrate's conduction edge less the Fermi level.", "hole_barrier_eV": "The Fermi level less the substrate's valence edge.", "work_of_separation_J_per_m2": "The energy to part the interface into two relaxed slabs, with the film still strained.", "shortest_distance_across_A": "The shortest distance between an atom of the substrate and one of the film.", "interface_dipole_eV": "How far joining raises the film's levels against the substrate's, from where a common vacuum level puts them.", "standard_errors": "Rough allowances for tied endings, a field in a slab, charge in r²SCAN's bands or a semimetal's gap on the k-mesh. They aren't statistical, and leave out the method's own error."}, "search": ["the learned potential PET-MAD, with D3's dispersion, relaxed 32 placings, and has a work of separation of 1.99 J/m² for this one", "CaTiO₃ ends, before relaxing and in one cell of its face, in O₂, CaTi₂O at 1.1 Å, CaO at 1.3 Å, O₂ at 2.3 Å", "YH₂ ends, before relaxing and in one cell of its face, in YH₂, YH₂ at 1.8 Å"], "other_endings": [], "bonding": "shortest distance across 2.14 Å (Y–O, the film's atom first); contacts within 1.17 times their covalent radii and 0.7 Å of both atoms' shortest: Y–O 4.9 per nm² at 2.14 Å", "structure": {"cell_A": [[5.363, 0.0, 0.0], [0.0, 7.62, 0.0], [0.0, 0.0, 44.8]], "symbols": "O O Ca O Ti Ti O Ca O O O O Ca O Ti Ti O Ca O O O O Ca O Ti Ti O Ca O O O O Ca O Ti Ti O Ca O O O O Ca O Ti Ti O Ca O O O O Ca O Ti Ti O Ca O O O O Ca O Ti Ti O Ca O O Y H H Y H H Y H H Y H H Y H H Y H H Y H H Y H H Y H H Y H H Y H H Y H H Y H H Y H H", "substrate_atoms": 70, "positions_from_the_learned_potential_A": [[3.66, 3.72, 6.71], [3.66, 0.1, 6.72], [2.69, 5.72, 7.47], [0.37, 1.91, 7.37], [5.13, 0.08, 7.67], [5.13, 3.74, 7.67], [5.29, 5.72, 7.6], [2.59, 1.91, 7.79], [1.65, 4.03, 8.74], [1.65, 7.4, 8.74], [4.33, 3.55, 9.29], [4.33, 0.26, 9.29], [0.03, 5.72, 10.12], [2.29, 1.91, 10.26], [2.6, 7.62, 10.33], [2.6, 3.82, 10.33], [3.08, 5.72, 10.42], [5.28, 1.91, 10.65], [1.12, 4.12, 11.49], [1.12, 7.31, 11.49], [3.8, 3.51, 11.94], [3.8, 0.3, 11.94], [2.64, 5.72, 12.86], [0.41, 1.9, 12.98], [0.0, 0.0, 13.08], [0.0, 3.81, 13.08], [4.95, 5.72, 13.18], [2.73, 1.9, 13.3], [1.56, 4.11, 14.22], [1.56, 7.32, 14.22], [4.24, 3.51, 14.66], [4.24, 0.3, 14.66], [0.04, 5.72, 15.58], [2.27, 1.9, 15.7], [2.68, 0.0, 15.8], [2.68, 3.81, 15.8], [3.09, 5.72, 15.9], [5.32, 1.9, 16.03], [1.12, 4.11, 16.94], [1.12, 7.32, 16.94], [3.8, 3.51, 17.38], [3.8, 0.3, 17.38], [2.64, 5.72, 18.3], [0.41, 1.9, 18.42], [0.0, 0.0, 18.52], [0.0, 3.81, 18.52], [4.95, 5.72, 18.62], [2.73, 1.9, 18.75], [1.56, 4.09, 19.72], [1.56, 7.34, 19.72], [4.24, 3.53, 20.17], [4.24, 0.28, 20.17], [0.03, 5.71, 20.92], [2.31, 1.9, 21.28], [2.72, 7.6, 21.25], [2.72, 3.82, 21.25], [3.05, 5.71, 21.4], [0.0, 1.9, 21.39], [0.99, 4.13, 22.35], [0.99, 7.3, 22.34], [3.63, 3.62, 23.01], [3.63, 0.18, 23.01], [2.63, 5.71, 23.85], [0.12, 1.9, 23.81], [0.02, 7.54, 23.83], [0.02, 3.88, 23.83], [4.89, 5.71, 24.2], [2.49, 1.9, 24.1], [1.49, 3.9, 25.03], [1.49, 7.53, 25.03], [1.51, 3.81, 37.78], [2.74, 5.72, 38.08], [0.29, 5.72, 38.09], [4.19, 5.72, 36.24], [0.11, 3.81, 36.17], [2.91, 3.81, 36.17], [1.51, 3.82, 34.35], [2.85, 5.72, 34.36], [0.17, 5.72, 34.36], [4.19, 5.72, 32.55], [0.15, 3.82, 32.55], [2.87, 3.82, 32.55], [1.51, 3.81, 30.76], [2.83, 5.72, 30.74], [0.19, 5.72, 30.74], [4.19, 5.72, 28.9], [0.12, 3.81, 28.94], [2.9, 3.8, 28.92], [1.5, 3.83, 27.19], [2.79, 5.72, 27.11], [0.26, 5.72, 27.22], [1.51, 7.62, 37.78], [2.74, 1.9, 38.08], [0.29, 1.91, 38.09], [4.19, 1.91, 36.24], [0.11, 0.0, 36.17], [2.91, 0.0, 36.17], [1.51, 0.01, 34.35], [2.85, 1.91, 34.36], [0.17, 1.91, 34.36], [4.19, 1.91, 32.55], [0.15, 0.01, 32.55], [2.87, 0.01, 32.55], [1.51, 0.01, 30.76], [2.83, 1.91, 30.73], [0.18, 1.91, 30.72], [4.2, 1.91, 28.87], [0.12, 0.01, 28.93], [2.9, 0.02, 28.92], [1.5, 7.6, 27.19], [2.8, 1.91, 26.96], [0.25, 1.91, 27.14]], "relaxed_positions_A": [[3.66, 3.72, 6.71], [3.66, 0.1, 6.72], [2.69, 5.72, 7.47], [0.37, 1.91, 7.37], [5.13, 0.08, 7.67], [5.13, 3.74, 7.67], [5.29, 5.72, 7.6], [2.59, 1.91, 7.79], [1.65, 4.03, 8.74], [1.65, 7.4, 8.74], [4.33, 3.55, 9.29], [4.33, 0.26, 9.29], [0.03, 5.72, 10.12], [2.29, 1.91, 10.26], [2.6, 7.62, 10.33], [2.6, 3.82, 10.33], [3.08, 5.72, 10.42], [5.28, 1.91, 10.65], [1.12, 4.12, 11.49], [1.12, 7.31, 11.49], [3.8, 3.51, 11.94], [3.8, 0.3, 11.94], [2.64, 5.72, 12.86], [0.41, 1.9, 12.98], [0.0, 0.0, 13.08], [0.0, 3.81, 13.08], [4.95, 5.72, 13.18], [2.73, 1.9, 13.3], [1.56, 4.11, 14.22], [1.56, 7.32, 14.22], [4.24, 3.51, 14.66], [4.24, 0.3, 14.66], [0.04, 5.72, 15.58], [2.27, 1.9, 15.7], [2.68, 0.0, 15.8], [2.68, 3.81, 15.8], [3.09, 5.72, 15.9], [5.32, 1.9, 16.03], [1.12, 4.11, 16.94], [1.12, 7.32, 16.94], [3.8, 3.51, 17.38], [3.8, 0.3, 17.38], [2.64, 5.72, 18.3], [0.41, 1.9, 18.42], [0.0, 0.0, 18.52], [0.0, 3.81, 18.52], [4.95, 5.72, 18.62], [2.73, 1.9, 18.75], [1.57, 4.09, 19.7], [1.57, 7.34, 19.7], [4.25, 3.52, 20.16], [4.25, 0.29, 20.16], [0.02, 5.72, 20.92], [2.31, 1.9, 21.26], [2.72, 7.61, 21.25], [2.72, 3.82, 21.25], [3.07, 5.72, 21.39], [0.0, 1.91, 21.39], [0.99, 4.13, 22.34], [0.99, 7.3, 22.34], [3.63, 3.61, 23.01], [3.63, 0.2, 23.01], [2.63, 5.72, 23.83], [0.15, 1.9, 23.81], [0.02, 7.55, 23.83], [0.02, 3.88, 23.83], [4.9, 5.72, 24.17], [2.5, 1.91, 24.11], [1.49, 3.91, 25.03], [1.49, 7.52, 25.03], [1.5, 3.81, 37.75], [2.73, 5.71, 38.05], [0.28, 5.72, 38.06], [4.18, 5.71, 36.21], [0.1, 3.81, 36.14], [2.9, 3.81, 36.14], [1.5, 3.81, 34.32], [2.84, 5.72, 34.33], [0.16, 5.72, 34.33], [4.18, 5.72, 32.52], [0.14, 3.81, 32.52], [2.86, 3.81, 32.52], [1.5, 3.81, 30.72], [2.82, 5.72, 30.72], [0.18, 5.72, 30.72], [4.18, 5.72, 28.88], [0.09, 3.81, 28.92], [2.9, 3.8, 28.9], [1.49, 3.84, 27.17], [2.79, 5.72, 27.11], [0.24, 5.72, 27.21], [1.5, 7.62, 37.75], [2.73, 1.9, 38.05], [0.28, 1.91, 38.06], [4.18, 1.9, 36.21], [0.1, -0.0, 36.14], [2.9, 0.0, 36.14], [1.5, 0.0, 34.32], [2.84, 1.91, 34.33], [0.16, 1.91, 34.33], [4.18, 1.91, 32.52], [0.14, 0.0, 32.52], [2.86, 0.0, 32.52], [1.5, 0.01, 30.72], [2.83, 1.91, 30.71], [0.16, 1.91, 30.7], [4.18, 1.91, 28.85], [0.09, 0.0, 28.92], [2.9, 0.01, 28.9], [1.49, 7.59, 27.17], [2.8, 1.91, 26.95], [0.24, 1.91, 27.14]], "largest_force_eV_per_A": 0.012}, "notes_on_the_results": {"warnings": ["The Fermi level has reached r²SCAN's own conduction band, whose carriers hold it back, so the barriers are less sure. The edges are read just behind the relaxed atoms."]}, "run_times": ["structure search with the learned potential PET-MAD and D3 (112 atoms): 298 s on 16 vCPUs (AMD EPYC).", "r²SCAN+rVV10 potentials and edges of a bulk crystal in our DFT code (20 atoms): 10 s on 16 vCPUs (AMD EPYC).", "HSE06 band edges of a bulk crystal in our DFT code (20 atoms): 12 s on 60 vCPUs (AMD EPYC).", "r²SCAN+rVV10 relaxation of a slab in our DFT code, 3 runs (42 to 112 atoms): 36 to 206 s each on 16 vCPUs (Intel Xeon).", "r²SCAN+rVV10 single point of a slab in our DFT code, 3 runs (42 to 112 atoms): 24 to 173 s each on 16 vCPUs (Intel Xeon)."]}